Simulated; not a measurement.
{"property": "ideal strength in uniaxial strain", "host": "Co", "host_structure": "hcp", "load": "uniaxial strain normal to (1 0 -1 0)", "series": ["Ideal strengths of hcp Co", "The ideal strength of hcp crystals in uniaxial strain normal to (1 0 -1 0)"], "definition": "The crystal is stretched along z, the normal to (1 0 -1 0), with that plane's lattice held, as in a film on a rigid substrate. Its atoms relax, and its planes may slide. The x axis is along [-1 2 -1 0]. The ideal strength is the first peak of the true stress against the engineering strain, along a path that keeps the cell's periodicity and the symmetry that the load leaves. It is an upper bound for a crystal with no defects, and real ones usually fail far below it.", "method": "PBEsol, r²SCAN and RPBE each relaxed the crystal and followed its own path, in VASP 6.6.1 (a patched build), in a cell of 2 atoms with 17,496 k-points and Methfessel–Paxton smearing of 0.16 eV. All values are from plane waves to 600 eV and the PAW dataset Co_sv_GW. Stresses were corrected for the basis's Pulay stress. An optimiser of ours relaxed whatever the load's symmetry leaves free, until what was left should change the stress by about 1% or 0.02 GPa, though a point, even the peak, can be some 6% high where the crystal is about to give way. The highest point was then nudged, within that symmetry, and relaxed again more tightly. A fall of under 2% or 0.12 GPa isn't counted as a peak. The peak is the highest calculated point, so its strain can be off by half a step, and its stress can be about 2% low. The runs had collinear spin, from a ferromagnetic start. PBEsol's path was tested near its highest stress, and further back if it was unstable there. The test took the phonons by finite displacements (Phonopy), at the 16 wavevectors of a supercell of 32 atoms with 216 k-points, and long waves in every direction from the elastic constants under that stress. It misses instabilities at other wavevectors, and any that has healed by that strain. Wavevectors are in the conventional cell's reciprocal vectors. There is no spin–orbit coupling, zero-point motion or temperature.", "known_errors": "Values of this sort haven't been checked against measurements. In a sample of cases, a finer k-mesh with less smearing moved most peaks by under 1%, but several metals' by up to 7%. Where a curve pauses, the mesh can also decide whether that pause counts as the first peak, and so change the value severalfold. Single points in a second code, our DFT code, on the same structures gave most peak stresses within 2%, and all over 1 GPa within 6%. A metal's first slope is less certain than its peak. r²SCAN overstates ferromagnetic metals' moments, so PBEsol is the main method here.", "doubts": ["r²SCAN wrongly puts hcp Co 33 meV an atom above fcc, and in it the basal planes gain about 4 meV an atom by pairing up, even with no load. Where the load's symmetry allows, its path falls into that form, so an early peak of its own is probably the functional's fault."], "peak_stress_GPa": {"PBEsol": 38.7, "r2SCAN": 32.2, "RPBE": 30.2}, "agreement": "The methods span 8.5 GPa, or 25% of their mean size.", "strain_at_the_peak_percent": {"PBEsol": 27.0, "r2SCAN": 36.0, "RPBE": 27.0}, "how_the_path_ends": {"PBEsol, r2SCAN and RPBE": "The stress passes through a smooth peak."}, "earlier_instability": "In PBEsol the path becomes unstable at about 12.4% strain and 31.2 GPa, which is 81% of its highest stress, by a long elastic wave that runs along about (1, 0, 0) in x, y and z and moves the atoms along (0, 0, 1). Beyond that the crystal would leave this path. It may fail there, or turn into a less symmetric form that carries more, which wasn't followed.", "peak_stress_over_modulus_under_this_load_PBEsol": 0.093, "unstrained_crystal": {"space_group": "P6_3/mmc (194)", "conventional_cell_to_which_the_indices_refer": {"PBEsol": {"a_ang": 2.457, "c_ang": 3.969, "gamma": 120.0}, "r2SCAN": {"a_ang": 2.469, "c_ang": 4.014, "gamma": 120.0}, "RPBE": {"a_ang": 2.516, "c_ang": 4.071, "gamma": 120.0}}, "modulus_under_this_load_from_the_elastic_constants_PBEsol_GPa": 417, "the_same_from_a_parabola_through_the_path's_first_three_points_PBEsol_GPa": 422, "structure_PBEsol": {"cell_ang": [[-1.229, 0.0, 2.128], [2.457, 0.0, 0.0], [0.0, 3.969, 0.0]], "atoms_ang": ["Co 1.229 0.992 0.709", "Co 0.000 2.977 1.419"]}}, "path_PBEsol": {"columns": ["strain_percent", "stress_GPa", "energy_meV_per_atom", "volume_change_percent", "the_Co–Co_bond_that_stretches_most_ang", "moment_muB_per_cell"], "rows": ["0.0 | -0.08 | 0.0 | 0.0 | 2.457 | 3.14", "1.2 | 4.73 | 1.9 | 1.2 | 2.479 | 3.16", "3.0 | 11.0 | 11.3 | 3.0 | 2.513 | 3.18", "6.0 | 19.5 | 41.7 | 6.0 | 2.569 | 3.23", "9.0 | 26.1 | 86.6 | 9.0 | 2.625 | 3.27", "12.0 | 30.8 | 142.4 | 12.0 | 2.682 | 3.32", "15.0 | 34.0 | 205.9 | 15.0 | 2.738 | 3.38", "18.0 | 36.1 | 274.4 | 18.0 | 2.796 | 3.43", "21.0 | 37.5 | 346.3 | 21.0 | 2.853 | 3.48", "24.0 | 38.3 | 420.2 | 24.0 | 2.911 | 3.53", "27.0 | 38.7 | 495.4 | 27.0 | 2.969 | 3.56", "30.0 | 38.7 | 570.7 | 30.0 | 3.027 | 3.59", "33.0 | 38.1 | 645.6 | 33.0 | 3.086 | 3.62", "36.0 | 37.1 | 719.1 | 36.0 | 3.144 | 3.66"]}, "tests_of_stability_PBEsol": {"columns": ["strain_percent", "lowest_phonon", "stiffness_of_the_softest_long_wave_GPa"], "rows": ["12.0 | 2.87 THz at q = (0.5, 0, 0) | 3.4", "15.0 | 2.36 THz at q = (0.25, -0.5, 0) | -24.2", "18.0 | 1.65 THz at q = (0.25, -0.5, 0) | -35.6", "21.0 | 0.86 THz at q = (0.25, -0.5, 0) | -36.1"]}, "path_r2SCAN_strain_percent_and_stress_GPa": "0.0 0.01; 1.2 3.93; 3.0 9.52; 6.0 17.0; 9.0 21.6; 12.0 24.3; 15.0 26.2; 18.0 27.8; 18.8 28.2; 19.5 28.6; 21.0 29.4; 24.0 30.4; 27.0 31.1; 30.0 31.7; 33.0 31.9; 36.0 32.2; 39.0 32.1; 42.0 31.8; 45.0 31.3", "path_RPBE_strain_percent_and_stress_GPa": "0.0 0.0; 1.2 3.73; 3.0 8.69; 6.0 15.5; 9.0 20.5; 12.0 24.0; 15.0 26.4; 18.0 28.0; 21.0 29.1; 24.0 29.8; 27.0 30.2; 30.0 30.1; 33.0 29.7; 36.0 29.0", "at_the_highest_stress_PBEsol": {"space_group": "Cmcm (63)", "stresses_xx_yy_zz_yz_xz_xy_GPa_tension_positive": [18.6, 22.5, 38.7, 0.0, 0.0, 0.0], "bonds_in_the_cell_with_their_lengths_unstrained_and_here_ang": ["4 Co–Co: 2.46 to 2.97", "2 Co–Co: 2.44 to 2.64", "4 Co–Co: 2.44 to 2.53", "2 Co–Co: 2.46 to 2.46"], "structure": {"cell_ang": [[-1.229, 0.0, 2.703], [2.457, 0.0, 0.0], [0.0, 3.969, 0.0]], "atoms_ang": ["Co 1.229 0.992 0.869", "Co 0.000 2.977 1.833"]}}, "run_times": ["PBEsol relaxation of the crystal, in VASP (2 atoms): 621 s on 16 vCPUs (AMD EPYC).", "PBEsol relaxations along the path, in VASP, 5 runs (2 atoms): 890 to 1,375 s each on 16 vCPUs (AMD EPYC, Intel Xeon).", "PBEsol phonons and stiffness of the unstrained crystal, in VASP (36 atoms): 15,939 s on 32 vCPUs (Intel Xeon).", "PBEsol phonons and stiffness of the strained crystal, in VASP, 4 runs (32 atoms): 18,188 to 28,321 s each on 32 vCPUs (AMD EPYC).", "r²SCAN relaxation of the crystal, in VASP (2 atoms): 538 s on 16 vCPUs (AMD EPYC).", "r²SCAN relaxations along the path, in VASP, 17 runs (2 atoms): 1,298 to 3,658 s each on 16 vCPUs (AMD EPYC, Intel Xeon).", "RPBE relaxation of the crystal, in VASP (2 atoms): 219 s on 16 vCPUs (AMD EPYC).", "RPBE relaxations along the path, in VASP, 5 runs (2 atoms): 1,266 to 1,907 s each on 16 vCPUs (AMD EPYC, Intel Xeon)."]}